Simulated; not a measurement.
{"title": "Ordered monolayers of R–SiMe₂(NMe₂) (R = ethyl) on hydroxylated α-Al₂O₃(0001), with 15.3 bridging OH per nm²", "method": "Plane-wave PAW DFT in VASP 6.6.1, at 0 K with no vibrations. rev-vdW-DF2 relaxed the structures, and r²SCAN+rVV10, optB88-vdW and BEEF-vdW are single points on those. The three vdW-DFs use VASP's recommended PAW datasets at 500 eV, and r²SCAN+rVV10 harder ones at 600 eV. The single points have real-space projectors, a dipole correction and on a metal a finer mesh of k-points than the relaxations. Smearing is Gaussian, of 0.15 eV on a metal and otherwise 0.03, and energies are extrapolated to none. At each density, rigid molecules with extended chains were packed from random starts, the learned potential PET-MAD-S with D3 relaxed and varied the best of those, and DFT relaxed the lowest few. The free molecule is the lowest of up to four conformers, with its chain extended.", "known_errors": "This kind of calculation missed our marks against measured monolayers, each of which was compared at its measured density, or else at the one with the lowest energy per molecule. For 33 layers the change of work function was off by 0.5 to 0.6 eV (69 to 87%, by the functional), mostly too negative, which is about as poor as guessing one value. Only 8 of those were measured from a clean face, and there rev-vdW-DF2 was off by 0.4 eV (56%). The tilts of 22 were off by 23° (109%), mostly too large. The thicknesses of 13 were off by 18%, and the densities of 18 by 19%, both mostly too small. The energies are unchecked. A second, harder search of 55 random layers found a packing over 0.1 eV lower for 3 of them, by up to 0.3 eV (16%). It moved their changes of work function, which depend strongly on the packing, by about 0.14 eV (12%) on average, and by up to 1.6 eV. Finer k-points moved 16 layers' energies by at most 0.02 eV (0.3% on average). The layer is a perfect crystal with at most three molecules in its cell, on a flat face. So small a cell can space the heads unevenly, which overstates a layer's crowding. A real layer has disordered chains, domains and pinholes, and may rebuild the face, as thiolates do on Cu, Ag and Au by binding adatoms. The search started from the stated form of the head, with acidic protons free to move, so another form may be lower. No barrier to forming the layer, or to its falling apart, was calculated. The energies leave out the entropy that a gas loses on binding, and any solvent, so they don't by themselves say which density forms. ", "face": {"name": "hydroxylated α-Al₂O₃(0001), with 15.3 bridging OH per nm²", "made": "The slab was cut from the bulk crystal, with 4 Al–O₃–Al layers, of which the lowest is held. Each outer Al was replaced by three H. Its back is bare and relaxed. It keeps the lattice constants of r²SCAN+rVV10, and was relaxed again in each layer's own cell."}, "molecule": {"formula": "C₆H₁₇NSi", "smiles": "CN(C)[Si](C)(C)CC", "R": "ethyl"}, "equation": "O–H* + R–SiMe₂(NMe₂) → O–SiMe₂R* + HNMe₂", "notation": "* marks what is on the face, and a negative energy is downhill from the clean face and the gas. A tilt is from the face's normal, and the thickness runs from the clean face's highest atom to each molecule's highest, both other than H, and is averaged over the cell's molecules. The change of work function is that of the vacuum level over the face, against that under the slab. It leaves out band bending.", "layers": [{"molecules_per_nm²": 3.41, "area_per_molecule_Å²": 29.3, "molecules_in_the_cell": 2, "k_points": "3×3", "energy_of_the_equation_per_molecule_eV": {"rev-vdW-DF2": 0.23, "r²SCAN+rVV10": 0.11, "optB88-vdW": 0.06, "BEEF-vdW": 0.76}, "energy_per_area_in_rev-vdW-DF2_eV_per_nm²": 0.8, "change_of_work_function_eV": {"rev-vdW-DF2": 0.5, "r²SCAN+rVV10": 0.56, "optB88-vdW": 0.51, "BEEF-vdW": 0.53}, "thickness_Å": 4.2, "each_molecule's_bonds_to_the_face_Å": ["Si–O 1.67", "Si–O 1.67"], "packings_relaxed_with_the_potential": 80, "DFT's_other_packings_above_it_eV_per_molecule": [0.01, 0.04]}, {"molecules_per_nm²": 2.56, "area_per_molecule_Å²": 39.1, "molecules_in_the_cell": 2, "k_points": "2×2", "energy_of_the_equation_per_molecule_eV": {"rev-vdW-DF2": -0.58, "r²SCAN+rVV10": -0.65, "optB88-vdW": -0.76, "BEEF-vdW": -0.29}, "energy_per_area_in_rev-vdW-DF2_eV_per_nm²": -1.5, "change_of_work_function_eV": {"rev-vdW-DF2": 0.33, "r²SCAN+rVV10": 0.38, "optB88-vdW": 0.34, "BEEF-vdW": 0.36}, "thickness_Å": 4.2, "each_molecule's_bonds_to_the_face_Å": ["Si–O 1.67", "Si–O 1.68"], "packings_relaxed_with_the_potential": 80, "DFT's_other_packings_above_it_eV_per_molecule": [0.02, 0.03]}, {"molecules_per_nm²": 2.04, "area_per_molecule_Å²": 48.9, "molecules_in_the_cell": 2, "k_points": "2×2", "energy_of_the_equation_per_molecule_eV": {"rev-vdW-DF2": -0.58, "r²SCAN+rVV10": -0.63, "optB88-vdW": -0.75, "BEEF-vdW": -0.34}, "energy_per_area_in_rev-vdW-DF2_eV_per_nm²": -1.2, "change_of_work_function_eV": {"rev-vdW-DF2": 0.25, "r²SCAN+rVV10": 0.3, "optB88-vdW": 0.26, "BEEF-vdW": 0.28}, "thickness_Å": 4.2, "each_molecule's_bonds_to_the_face_Å": ["Si–O 1.67", "Si–O 1.67"], "packings_relaxed_with_the_potential": 80, "DFT's_other_packings_above_it_eV_per_molecule": [0.02, 0.05]}], "between_the_densities": {"molecules_per_nm²_with_the_lowest_energy_per_molecule": {"rev-vdW-DF2": 2.56, "r²SCAN+rVV10": 2.56, "optB88-vdW": 2.56, "BEEF-vdW": 2.04}, "one_density_is_within_0.05_eV_of_the_lowest_in_every_method": true, "energy_of_each_added_molecule_eV": {"from 2.04 to 2.56 per nm²": {"rev-vdW-DF2": -0.6, "r²SCAN+rVV10": -0.7, "optB88-vdW": -0.8, "BEEF-vdW": -0.1}, "from 2.56 to 3.41 per nm²": {"rev-vdW-DF2": 2.7, "r²SCAN+rVV10": 2.4, "optB88-vdW": 2.5, "BEEF-vdW": 3.9}}, "note": "An added molecule's energy is a small difference between two layers, which magnifies their errors several times."}, "structure_of_one_layer": {"molecules_per_nm²": 2.56, "cell_Å": [[-8.983, 3.112, 0.0], [-2.695, -7.779, 0.0], [0.0, 0.0, 30.0]], "atoms_Å": ["Al -8.08 -1.56 1.00 held", "O -5.17 -2.52 1.14 held", "O -4.21 -0.10 1.14 held", "O -6.79 -0.49 1.14 held", "Al -7.19 1.04 2.00 held", "Al -5.39 -1.04 2.30", "O -7.46 2.49 3.29", "O -8.31 0.07 3.30", "O -5.78 0.55 3.30", "Al -8.09 -1.55 4.19", "Al -7.18 1.04 4.64", "O -8.71 1.69 5.48", "O -6.98 -0.60 5.49", "O -5.87 2.03 5.50", "Al -5.39 -1.04 6.42", "Al -7.18 -6.22 6.81", "O -5.69 0.45 7.62", "H -5.42 0.18 8.51", "O -6.53 -2.03 7.58", "H -6.34 -1.86 8.51", "O -4.00 -1.57 7.66", "H -3.22 -0.97 7.67", "Al -3.59 -3.11 1.00 held", "O -9.66 -0.97 1.14 held", "O -8.71 1.45 1.14 held", "O -2.29 -2.04 1.14 held", "Al -2.69 -0.52 2.00 held", "Al -0.90 -2.59 2.30", "O -2.98 0.94 3.30", "O -3.81 -1.48 3.29", "O -1.29 -0.99 3.29", "Al -3.60 -3.11 4.16", "Al -2.69 -0.51 4.63", "O -4.20 0.12 5.52", "O -2.47 -2.15 5.47", "O -1.41 0.49 5.53", "Al -9.88 0.52 6.41", "Al -2.71 -7.75 6.76", "O -1.17 -1.10 7.62", "H -0.81 -1.39 8.48", "O -2.07 -3.57 7.58", "H -1.95 -3.32 8.51", "O -8.50 0.02 7.67", "H -7.72 0.63 7.66", "Al -4.49 1.56 1.00 held", "O -4.27 -7.19 1.14 held", "O -3.32 -4.77 1.14 held", "O -5.89 -5.15 1.14 held", "Al -6.29 -3.63 2.00 held", "Al -4.49 -5.71 2.30", "O -6.58 -2.18 3.30", "O -7.40 -4.60 3.31", "O -4.89 -4.12 3.29", "Al -4.49 1.55 4.19", "Al -6.30 -3.63 4.65", "O -7.83 -3.00 5.54", "O -6.06 -5.28 5.54", "O -4.98 -2.62 5.47", "Al -4.49 -5.69 6.47", "Al -3.61 -3.08 6.73", "O -4.77 -4.19 7.59", "H -4.55 -4.39 8.52", "O -5.71 -6.63 7.89", "O -3.10 -6.21 7.67", "H -2.38 -5.54 7.65", "Al 0.00 0.00 1.00 held", "O -8.76 -5.63 1.14 held", "O -7.81 -3.21 1.14 held", "O -10.38 -3.60 1.14 held", "Al -1.80 -5.19 2.00 held", "Al -8.98 -4.15 2.30", "O -2.08 -3.73 3.29", "O -2.91 -6.16 3.30", "O -9.38 -2.55 3.30", "Al -8.97 3.11 4.17", "Al -1.80 -5.18 4.64", "O -3.32 -4.55 5.48", "O -10.55 -3.69 5.52", "O -9.48 -1.09 5.52", "Al -8.97 -4.17 6.46", "Al -8.12 -1.55 6.81", "O -9.17 -2.61 7.90", "O -10.16 -5.12 7.61", "H -9.96 -4.94 8.54", "O -7.60 -4.67 7.66", "H -6.85 -4.03 7.66", "Si -9.16 -2.56 9.57", "C -7.65 -1.72 10.35", "C -9.23 -4.27 10.38", "C -10.60 -1.58 10.32", "C -10.83 -1.84 11.82", "H -7.49 -0.72 9.93", "H -7.86 -1.60 11.43", "H -6.71 -2.30 10.30", "H -10.23 -4.75 10.39", "H -8.95 -4.15 11.44", "H -8.50 -4.96 9.93", "H -10.39 -0.50 10.19", "H -11.53 -1.81 9.77", "H -9.93 -1.63 12.42", "H -11.12 -2.89 12.01", "H -11.64 -1.20 12.22", "Si -5.62 -6.69 9.56", "C -4.17 -7.67 10.28", "C -7.09 -7.58 10.36", "C -5.54 -4.98 10.39", "C -5.85 -4.99 11.89", "H -3.22 -7.42 9.79", "H -4.09 -7.40 11.35", "H -4.35 -8.75 10.24", "H -8.06 -7.05 10.32", "H -6.85 -7.69 11.43", "H -7.20 -8.60 9.95", "H -4.53 -4.53 10.27", "H -6.25 -4.31 9.87", "H -5.16 -5.65 12.45", "H -6.87 -5.34 12.09", "H -5.75 -3.99 12.33"]}, "run_times": ["rev-vdW-DF2 relaxation of a molecule in VASP, with the learned potential PET-MAD-S choosing the steps, 4 runs (25 atoms): 238 to 501 s each on 32 vCPUs (AMD EPYC, Intel Xeon).", "single points of a molecule in VASP, in rev-vdW-DF2, optB88-vdW, BEEF-vdW (25 atoms): 520 s on 32 vCPUs (AMD EPYC).", "single points of a molecule in VASP, in r²SCAN+rVV10 (25 atoms): 345 s on 32 vCPUs (Intel Xeon).", "rev-vdW-DF2 relaxation of a molecule in VASP, with the learned potential PET-MAD-S choosing the steps (10 atoms): 458 s on 8 vCPUs (AMD EPYC).", "single points of a molecule in VASP, in rev-vdW-DF2, optB88-vdW, BEEF-vdW (10 atoms): 708 s on 8 vCPUs (AMD EPYC).", "single points of a molecule in VASP, in r²SCAN+rVV10 (10 atoms): 599 s on 8 vCPUs (AMD EPYC).", "search over packings with the learned potential PET-MAD-S and D3, 3 runs (96 to 140 atoms): 455 to 809 s each on 32 vCPUs (AMD EPYC).", "rev-vdW-DF2 relaxation in VASP, with the learned potential PET-MAD-S choosing the steps, 16 runs (66 to 140 atoms): 365 to 1,330 s each on 32 vCPUs (AMD EPYC, Intel Xeon).", "single points in VASP, in rev-vdW-DF2, optB88-vdW, BEEF-vdW, 6 runs (66 to 140 atoms): 361 to 908 s each on 32 vCPUs (AMD EPYC).", "single points in VASP, in r²SCAN+rVV10, 6 runs (66 to 140 atoms): 652 to 1,284 s each on 32 vCPUs (AMD EPYC).", "single points in VASP, in rev-vdW-DF2, with spin, 3 runs (96 to 140 atoms): 506 to 888 s each on 32 vCPUs (AMD EPYC)."]}